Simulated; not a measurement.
{"material": "P2₁/m ZrS₃(001) on Ia-3 Dy₂O₃(110)", "family": "junctions of semiconductors and insulators", "design": {"substrate": "Dy2O3", "film": "ZrS3", "fit": 1}, "method": "One abrupt interface between two stoichiometric slabs in vacuum, at 0 K, with the film strained to the substrate. Indices are on the axes of each space group's standard setting. Each crystal was relaxed beforehand in r²SCAN+rVV10 in VASP. The learned potential PET-MAD ranked its faces and endings, and with D3 chose the arrangement, and but for magnetic metals and some other magnets set the film's thinning and inner displacements and each slab's far face, which DFT holds as they are. r²SCAN+rVV10 in our DFT code (PAW, 480 eV, dipole correction) relaxed up to 6 Å on each side of the interface, and the same atoms of each slab alone, for up to three pairs of endings. The values are those of the pair with the highest work of separation less the cost of its two cuts, which is the potential's less what the bare slabs gain in DFT. Band edges are those of the unstrained bulk crystals in HSE06, plus any spin–orbit shift from r²SCAN in VASP, lined up by the atoms' potentials in each slab's middle, and followed to the interface along any field there.", "check_against_measurements": {"summary": "The valence offsets were compared with published measurements on 103 pairs, whatever face was measured, and the conduction offsets on 40, many of them derived from measured gaps. They were 0.91 and 0.93 eV off (root mean square). Half of the valence offsets were within 0.38 eV, but 19 missed by over 1 eV, and the worst by 3.9 eV. Sorted afterwards, those with a face that is said to be made neutral by a partly filled plane, or with a warning of a field, did no better than predicting no change, and those with a gap of over 6 eV were about 1.2 eV off. The work and the dipole are unchecked. About a fifth of the library was added after this comparison: most of its magnets, ordered alloys and semimetals, every crystal of over 24 atoms, and those with Pr, Nd or a noble gas.", "properties": {"valence offset": {"bar": "missed, with a mean error in a change of 0.92 eV, against a bar of 0.35 and 1.76 for predicting no change", "least_change_taken_as_resolved": "0.95 eV"}, "conduction offset": {"bar": "missed, with a mean error in a change of 0.70 eV, against a bar of 0.35 and 1.42 for predicting no change", "least_change_taken_as_resolved": "0.95 eV"}}}, "known_limit": "Where our DFT code holds a lanthanide's 4f shell in the core, it uses pslibrary's PAW files with an added f projector. That projector was set by agreement with VASP, so a repeat in VASP isn't wholly independent.", "warnings": ["The 4f electrons of Dy are held in the core, as for a trivalent atom, by pslibrary's PAW files with an added f projector that was set by agreement with VASP.", "Only those faces of Dy₂O₃ that have small cells were tried, so it may have one of lower energy.", "Nothing tests how far the two crystals would react in time, or whether this interface could be grown. Other faces, endings or oxygen contents can give very different values."], "substrate": {"formula": "Dy2O3", "space_group": "Ia-3", "lattice_lengths_A": [10.57, 10.57, 10.57], "face": "(110)", "cells_in_the_ending": 1, "outer_planes_before_relaxing": "Dy₃O₃, DyO₃ at 0.4 Å, DyO₃ at 1.9 Å, Dy₃O₂ at 2.2 Å", "on_the_relaxed_bare_face": "each element's outermost atom lies at a depth of 0.0 Å for O and 0.0 Å for Dy", "hse06_gap_eV": 5.49, "r2scan_rvv10_gap_without_spin_orbit_coupling_eV": 4.43, "spin_orbit_coupling_included": true, "bare_ionisation_energy_eV": 5.86, "bare_electron_affinity_eV": 0.37}, "film": {"formula": "ZrS3", "space_group": "P2_1/m", "lattice_lengths_A": [5.143, 3.637, 9.022], "face": "(001)", "cells_in_the_ending": 1, "outer_planes_before_relaxing": "S₂, Zr at 1.6 Å, S at 2.5 Å", "on_the_relaxed_bare_face": "each element's outermost atom lies at a depth of 0.0 Å for S and 1.5 Å for Zr", "note": "The lattice lengths are the unstrained crystal's, and the bare levels the strained film's.", "hse06_gap_eV": 1.97, "r2scan_rvv10_gap_without_spin_orbit_coupling_eV": 1.43, "spin_orbit_coupling_included": true, "bare_ionisation_energy_eV": 6.69, "bare_electron_affinity_eV": 4.72}, "fit": "4 cells of ZrS₃(001) on 1 of Dy₂O₃(110), with [1-20] along [1-1-1], in 79.0 Å² and 196 atoms; the film is strained by +2.8% and +2.8% in the plane and −1.6% along its normal", "values": {"valence_offset_eV": -0.78, "conduction_offset_eV": -4.3, "work_of_separation_J_per_m2": 0.51, "shortest_distance_across_A": 2.98, "interface_dipole_eV": 0.05, "alignment": "staggered (type II), with the lower conduction edge in ZrS₃ and the higher valence edge in Dy₂O₃"}, "standard_errors": {"work_of_separation_J_per_m2": 0.01, "valence_offset_eV": 0.03, "conduction_offset_eV": 0.03, "interface_dipole_eV": 0.07, "shortest_distance_across_A": 0.04}, "definitions": {"valence_offset_eV": "The film's valence edge less the substrate's.", "conduction_offset_eV": "The film's conduction edge less the substrate's.", "work_of_separation_J_per_m2": "The energy to part the interface into two relaxed slabs, with the film still strained.", "shortest_distance_across_A": "The shortest distance between an atom of the substrate and one of the film.", "interface_dipole_eV": "How far joining raises the film's levels against the substrate's, from where a common vacuum level puts them.", "standard_errors": "Rough allowances for tied endings, a field in a slab, charge in r²SCAN's bands or a semimetal's gap on the k-mesh. They aren't statistical, and leave out the method's own error."}, "search": ["the learned potential PET-MAD, with D3's dispersion, relaxed 32 placings of 2 pairs of endings, and has a work of separation of 0.70 J/m² for this one", "Dy₂O₃ ends, before relaxing and in one cell of its face, in Dy₃O₃, DyO₃ at 0.4 Å, DyO₃ at 1.9 Å, Dy₃O₂ at 2.2 Å", "ZrS₃ ends, before relaxing and in one cell of its face, in S₂, Zr at 1.6 Å, S at 2.5 Å", "the potential has no spin, and was given Y in place of Dy"], "other_endings": ["in the same DFT with Dy₂O₃ ending in DyO₃, Dy₃O₂ at 0.4 Å, O at 0.6 Å, Dy₃O₃ at 2.1 Å, which ranks 0.01 J/m² behind: valence offset −0.71 eV, conduction offset −4.24 eV, dipole −0.08 eV and work of separation 0.49 J/m², with a bare ionisation energy of 6.06 eV for Dy₂O₃ and S–O nearest across (its joined cell's furthest atom, of O, moved 0.30 Å)", "another pair of endings ties with the first, in this ranking or in the potential's alone, so its values could have come first"], "bonding": "shortest distance across 2.98 Å (S–Dy, the film's atom first); contacts within 1.17 times their covalent radii and 0.7 Å of both atoms' shortest: S–Dy 8.9 per nm² at 2.98–3.26 Å", "structure": {"cell_A": [[9.154, 0.0, 0.0], [-3.051, 8.63, 0.0], [0.0, 0.0, 57.6]], "symbols": "O Dy O O Dy Dy O O Dy O Dy O O O Dy Dy O O O Dy O Dy O O Dy Dy O O Dy O Dy O O O Dy Dy O O O Dy O Dy O O Dy Dy O O Dy O Dy O O O Dy Dy O O O Dy O Dy O O Dy Dy O O Dy O Dy O O O Dy Dy O O O Dy O Dy O O Dy Dy O O Dy O Dy O O O Dy Dy O O O Dy S S Zr S S Zr S S S S Zr S S Zr S S S S Zr S S Zr S S S S Zr S S Zr S S S S Zr S S Zr S S S S Zr S S Zr S S S S Zr S S Zr S S S S Zr S S Zr S S S S Zr S S Zr S S S S Zr S S Zr S S S S Zr S S Zr S S S S Zr S S Zr S S", "substrate_atoms": 100, "positions_from_the_learned_potential_A": [[0.85, 4.25, 7.2], [4.31, 0.21, 7.39], [3.82, 2.33, 7.27], [6.64, 5.92, 7.42], [1.54, 2.22, 7.57], [4.6, 6.52, 7.6], [2.44, 6.97, 7.46], [-0.66, 1.95, 7.77], [-1.24, 4.16, 7.75], [2.26, 0.02, 7.81], [1.72, 5.34, 8.92], [5.24, 7.82, 9.15], [5.24, 0.81, 9.21], [4.03, 5.22, 9.19], [4.4, 2.99, 9.31], [-1.71, 7.25, 9.23], [6.59, 3.38, 9.45], [2.08, 3.1, 9.49], [-0.47, 5.39, 9.45], [7.47, 1.25, 9.56], [-0.73, 8.53, 10.87], [4.37, 6.62, 10.99], [2.05, 6.43, 10.94], [-0.46, 2.31, 11.13], [-1.51, 4.32, 11.2], [1.52, 8.63, 11.22], [6.58, 6.33, 11.27], [4.05, 2.21, 11.43], [1.73, 2.02, 11.43], [6.84, 0.07, 11.53], [-1.33, 7.41, 12.83], [6.58, 3.23, 12.91], [4.05, 5.57, 12.92], [-0.47, 5.25, 12.99], [1.72, 5.67, 13.07], [7.82, 1.36, 13.07], [2.05, 3.46, 13.15], [0.85, 7.83, 13.23], [0.85, 0.8, 13.24], [4.38, 3.38, 13.31], [3.9, 8.62, 14.62], [7.43, 4.45, 14.7], [-2.32, 6.71, 14.71], [3.78, 1.84, 14.85], [4.58, 6.47, 14.94], [1.53, 2.16, 14.94], [-0.73, 2.48, 15.03], [2.32, 6.24, 15.17], [1.72, 8.49, 15.18], [5.25, 4.32, 15.26], [7.82, 0.94, 16.57], [2.2, 3.51, 16.64], [-0.85, 5.11, 16.65], [1.0, 0.86, 16.73], [-1.72, 7.27, 16.81], [4.38, 2.96, 16.81], [0.47, 7.7, 16.88], [5.11, 7.37, 16.96], [5.63, 1.09, 16.97], [1.33, 5.53, 17.05], [5.38, 4.23, 18.36], [1.33, 2.3, 18.44], [8.16, 2.11, 18.45], [2.58, 6.61, 18.59], [4.58, 0.0, 18.68], [-1.53, 4.32, 18.68], [3.53, 2.02, 18.76], [-2.05, 6.52, 18.91], [4.77, 6.33, 18.92], [0.73, 4.4, 19.0], [4.79, 3.11, 20.34], [0.46, 7.54, 20.35], [1.0, 1.24, 20.37], [5.64, 0.93, 20.45], [7.83, 1.36, 20.55], [1.73, 5.66, 20.57], [5.11, 7.78, 20.59], [6.98, 3.54, 20.71], [3.91, 5.13, 20.68], [-1.74, 7.68, 20.78], [0.88, 4.28, 22.11], [4.38, 0.11, 22.19], [3.76, 2.35, 22.14], [6.81, 6.17, 22.36], [1.51, 2.14, 22.47], [4.54, 6.48, 22.53], [2.3, 6.77, 22.49], [8.41, 1.91, 22.64], [-1.35, 4.19, 22.77], [-0.86, 8.6, 22.78], [1.74, 5.15, 24.02], [5.33, 7.91, 24.09], [5.24, 0.79, 24.08], [3.98, 5.04, 24.0], [4.34, 2.93, 24.22], [-1.74, 7.26, 24.19], [6.55, 3.25, 24.25], [2.08, 3.0, 24.38], [-0.39, 5.61, 24.34], [7.28, 1.17, 24.37], [4.82, 6.82, 50.4], [0.57, 0.82, 50.38], [-0.35, 2.75, 48.85], [7.28, 0.59, 47.96], [1.18, 1.67, 47.01], [5.75, 8.14, 46.13], [7.88, 1.44, 44.6], [3.64, 8.39, 44.57], [1.07, 1.53, 41.58], [5.99, 8.47, 41.56], [8.11, 1.77, 40.03], [3.54, 8.24, 39.16], [0.48, 0.69, 38.19], [5.06, 7.16, 37.32], [7.19, 0.47, 35.79], [-0.1, 3.09, 35.77], [0.38, 0.55, 32.78], [5.29, 7.49, 32.75], [7.42, 0.79, 31.23], [-0.21, 2.95, 30.34], [5.9, 8.35, 29.38], [1.32, 1.89, 28.53], [3.46, 8.14, 27.02], [8.37, 2.11, 26.98], [-1.28, 4.66, 50.4], [0.57, 7.29, 50.38], [2.7, 0.59, 48.85], [-1.88, 7.06, 47.96], [1.18, 8.14, 47.01], [-0.35, 5.98, 46.13], [-1.27, 7.92, 44.6], [6.69, 6.23, 44.57], [1.07, 8.0, 41.58], [-0.12, 6.31, 41.56], [-1.04, 8.25, 40.03], [6.59, 6.08, 39.16], [0.48, 7.17, 38.19], [-1.04, 5.0, 37.32], [-1.97, 6.94, 35.79], [2.95, 0.94, 35.77], [0.38, 7.03, 32.78], [-0.81, 5.33, 32.75], [-1.73, 7.27, 31.23], [2.85, 0.79, 30.33], [-0.2, 6.19, 29.38], [1.32, 8.34, 28.52], [6.47, 5.93, 26.94], [-0.8, 8.61, 26.92], [4.82, 0.35, 50.4], [6.68, 2.98, 50.38], [5.75, 4.91, 48.85], [4.23, 2.75, 47.96], [7.28, 3.83, 47.01], [5.75, 1.67, 46.13], [4.83, 3.6, 44.6], [3.64, 1.91, 44.57], [7.17, 3.69, 41.58], [5.99, 2.0, 41.56], [5.06, 3.93, 40.03], [3.54, 1.77, 39.16], [6.59, 2.85, 38.19], [5.06, 0.69, 37.32], [4.14, 2.62, 35.79], [6.0, 5.25, 35.77], [6.48, 2.71, 32.78], [5.29, 1.02, 32.75], [4.37, 2.95, 31.23], [5.9, 5.12, 30.34], [5.9, 1.87, 29.39], [7.41, 4.04, 28.52], [3.46, 1.64, 27.0], [5.28, 4.26, 27.02], [1.77, 2.51, 50.4], [3.63, 5.14, 50.38], [2.7, 7.06, 48.85], [1.17, 4.9, 47.96], [4.23, 5.98, 47.01], [2.7, 3.82, 46.13], [1.78, 5.76, 44.6], [0.59, 4.07, 44.57], [4.12, 5.85, 41.58], [2.94, 4.15, 41.56], [2.01, 6.09, 40.03], [0.48, 3.93, 39.16], [3.54, 5.01, 38.19], [2.01, 2.85, 37.32], [1.09, 4.78, 35.79], [2.95, 7.41, 35.77], [3.43, 4.87, 32.78], [2.24, 3.18, 32.75], [1.32, 5.11, 31.23], [2.84, 7.26, 30.34], [2.84, 4.04, 29.38], [4.37, 6.19, 28.52], [0.38, 3.81, 27.01], [2.27, 6.46, 26.9]], "relaxed_positions_A": [[0.85, 4.25, 7.2], [4.31, 0.21, 7.39], [3.82, 2.33, 7.27], [6.64, 5.92, 7.42], [1.54, 2.22, 7.57], [4.6, 6.52, 7.6], [2.44, 6.97, 7.46], [-0.66, 1.95, 7.77], [-1.24, 4.16, 7.75], [2.26, 0.02, 7.81], [1.72, 5.34, 8.92], [5.24, 7.82, 9.15], [5.24, 0.81, 9.21], [4.03, 5.22, 9.19], [4.4, 2.99, 9.31], [-1.71, 7.25, 9.23], [6.59, 3.38, 9.45], [2.08, 3.1, 9.49], [-0.47, 5.39, 9.45], [7.47, 1.25, 9.56], [-0.73, 8.53, 10.87], [4.37, 6.62, 10.99], [2.05, 6.43, 10.94], [-0.46, 2.31, 11.13], [-1.51, 4.32, 11.2], [1.52, 8.63, 11.22], [6.58, 6.33, 11.27], [4.05, 2.21, 11.43], [1.73, 2.02, 11.43], [6.84, 0.07, 11.53], [-1.33, 7.41, 12.83], [6.58, 3.23, 12.91], [4.05, 5.57, 12.92], [-0.47, 5.25, 12.99], [1.72, 5.67, 13.07], [7.82, 1.36, 13.07], [2.05, 3.46, 13.15], [0.85, 7.83, 13.23], [0.85, 0.8, 13.24], [4.38, 3.38, 13.31], [3.9, 8.62, 14.62], [7.43, 4.45, 14.7], [-2.32, 6.71, 14.71], [3.78, 1.84, 14.85], [4.58, 6.47, 14.94], [1.53, 2.16, 14.94], [-0.73, 2.48, 15.03], [2.32, 6.24, 15.17], [1.72, 8.49, 15.18], [5.25, 4.32, 15.26], [7.82, 0.94, 16.57], [2.2, 3.51, 16.64], [-0.85, 5.11, 16.65], [1.0, 0.86, 16.73], [-1.72, 7.27, 16.81], [4.38, 2.96, 16.81], [0.47, 7.7, 16.88], [5.11, 7.37, 16.96], [5.63, 1.09, 16.97], [1.33, 5.53, 17.05], [5.38, 4.23, 18.36], [1.33, 2.3, 18.44], [8.16, 2.11, 18.45], [2.58, 6.61, 18.59], [4.58, 0.0, 18.68], [-1.53, 4.32, 18.68], [3.53, 2.02, 18.76], [-2.05, 6.52, 18.91], [4.77, 6.33, 18.92], [0.73, 4.4, 19.0], [4.78, 3.11, 20.3], [0.46, 7.53, 20.37], [1.0, 1.24, 20.38], [5.63, 0.93, 20.47], [7.82, 1.36, 20.53], [1.74, 5.66, 20.54], [5.11, 7.78, 20.61], [6.97, 3.54, 20.72], [3.91, 5.13, 20.7], [-1.75, 7.69, 20.76], [0.88, 4.27, 22.11], [4.37, 0.1, 22.16], [3.75, 2.35, 22.13], [6.82, 6.17, 22.35], [1.51, 2.13, 22.44], [4.53, 6.48, 22.5], [2.3, 6.77, 22.48], [8.4, 1.9, 22.63], [-1.35, 4.18, 22.75], [-0.86, 8.61, 22.77], [1.73, 5.14, 23.96], [5.32, 7.89, 24.12], [5.25, 0.79, 24.06], [3.97, 5.04, 24.01], [4.33, 2.92, 24.16], [-1.74, 7.25, 24.14], [6.56, 3.26, 24.27], [2.08, 2.98, 24.4], [-0.39, 5.59, 24.37], [7.29, 1.17, 24.34], [4.83, 6.84, 50.35], [0.59, 0.84, 50.33], [-0.34, 2.76, 48.8], [7.29, 0.6, 47.91], [1.19, 1.68, 46.96], [5.76, 8.15, 46.08], [7.89, 1.46, 44.55], [3.65, 8.4, 44.52], [1.08, 1.54, 41.53], [6.0, 8.48, 41.51], [8.13, 1.79, 39.98], [3.55, 8.26, 39.11], [0.5, 0.71, 38.14], [5.07, 7.18, 37.27], [7.2, 0.48, 35.74], [-0.09, 3.11, 35.72], [0.39, 0.57, 32.73], [5.31, 7.51, 32.7], [7.43, 0.81, 31.17], [-0.2, 2.96, 30.32], [5.91, 8.36, 29.34], [1.34, 1.9, 28.48], [3.48, 8.15, 26.98], [8.4, 2.13, 26.93], [-1.27, 4.68, 50.35], [0.59, 7.31, 50.33], [2.71, 0.6, 48.8], [-1.86, 7.07, 47.91], [1.19, 8.16, 46.96], [-0.34, 6.0, 46.08], [-1.26, 7.93, 44.55], [6.7, 6.24, 44.52], [1.08, 8.02, 41.53], [-0.1, 6.33, 41.51], [-1.03, 8.26, 39.98], [6.6, 6.1, 39.11], [0.5, 7.18, 38.14], [-1.03, 5.02, 37.27], [-1.95, 6.95, 35.74], [2.96, 0.95, 35.72], [0.39, 7.04, 32.73], [-0.8, 5.35, 32.7], [-1.72, 7.28, 31.17], [2.86, 0.8, 30.31], [-0.19, 6.2, 29.33], [1.33, 8.35, 28.47], [6.49, 5.95, 26.91], [-0.79, 8.62, 26.89], [4.83, 0.36, 50.35], [6.69, 2.99, 50.33], [5.76, 4.92, 48.8], [4.24, 2.76, 47.91], [7.29, 3.84, 46.96], [5.76, 1.68, 46.08], [4.84, 3.61, 44.55], [3.65, 1.93, 44.52], [7.18, 3.7, 41.53], [6.0, 2.01, 41.51], [5.07, 3.94, 39.98], [3.55, 1.78, 39.11], [6.6, 2.86, 38.14], [5.07, 0.7, 37.27], [4.15, 2.64, 35.74], [6.01, 5.26, 35.72], [6.49, 2.72, 32.73], [5.31, 1.03, 32.7], [4.38, 2.97, 31.17], [5.91, 5.13, 30.32], [5.91, 1.89, 29.34], [7.43, 4.05, 28.47], [3.48, 1.66, 26.97], [5.29, 4.27, 26.97], [1.78, 2.52, 50.35], [3.64, 5.15, 50.33], [2.71, 7.08, 48.8], [1.19, 4.92, 47.91], [4.24, 6.0, 46.96], [2.71, 3.84, 46.08], [1.79, 5.77, 44.55], [0.6, 4.09, 44.52], [4.13, 5.86, 41.53], [2.95, 4.17, 41.51], [2.02, 6.1, 39.98], [0.5, 3.94, 39.11], [3.55, 5.02, 38.14], [2.02, 2.86, 37.27], [1.1, 4.79, 35.74], [2.96, 7.42, 35.72], [3.44, 4.88, 32.73], [2.26, 3.19, 32.7], [1.33, 5.12, 31.17], [2.85, 7.27, 30.31], [2.86, 4.05, 29.34], [4.39, 6.2, 28.47], [0.4, 3.84, 26.98], [2.27, 6.48, 26.86]], "largest_force_eV_per_A": 0.017}, "run_times": ["structure search with the learned potential PET-MAD and D3 (196 atoms): 352 s on 16 vCPUs (AMD EPYC).", "r²SCAN+rVV10 potentials and edges of a bulk crystal in our DFT code, 2 runs (8 to 40 atoms): 8 to 9 s each on 16 vCPUs (AMD EPYC).", "HSE06 band edges of a bulk crystal in our DFT code (40 atoms): 116 s on 60 vCPUs (AMD EPYC).", "HSE06 band edges of a bulk crystal in our DFT code (8 atoms): 9 s on 16 vCPUs (AMD EPYC).", "r²SCAN+rVV10 relaxation of a slab in our DFT code, 5 runs (96 to 196 atoms): 70 to 1,291 s each on 16 vCPUs (AMD EPYC, Intel Xeon).", "r²SCAN+rVV10 single point of a slab in our DFT code, 2 runs (196 atoms): 702 to 767 s each on 60 vCPUs (Intel Xeon).", "r²SCAN+rVV10 single point of a slab in our DFT code, 3 runs (96 to 100 atoms): 119 to 145 s each on 16 vCPUs (AMD EPYC, Intel Xeon)."]}